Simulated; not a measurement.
{"material": "Pm-3m BaSnO₃(100) on Fm-3m LiF(100)", "family": "junctions of semiconductors and insulators", "design": {"substrate": "LiF", "film": "BaSnO3", "fit": 1}, "method": "One abrupt interface between two stoichiometric slabs in vacuum, at 0 K, with the film strained to the substrate. Indices are on the axes of each space group's standard setting. Each crystal was relaxed beforehand in r²SCAN+rVV10 in VASP. The learned potential PET-MAD ranked its faces and endings, and with D3 chose the arrangement, and but for magnetic metals and some other magnets set the film's thinning and inner displacements and each slab's far face, which DFT holds as they are. r²SCAN+rVV10 in our DFT code (PAW, 480 eV, dipole correction) relaxed up to 6 Å on each side of the interface, and the same atoms of each slab alone, for up to three pairs of endings. The values are those of the pair with the highest work of separation less the cost of its two cuts, which is the potential's less what the bare slabs gain in DFT. Band edges are those of the unstrained bulk crystals in HSE06, plus any spin–orbit shift from r²SCAN in VASP, lined up by the atoms' potentials in each slab's middle, and followed to the interface along any field there.", "check_against_measurements": {"summary": "The valence offsets were compared with published measurements on 103 pairs, whatever face was measured, and the conduction offsets on 40, many of them derived from measured gaps. They were 0.91 and 0.93 eV off (root mean square). Half of the valence offsets were within 0.38 eV, but 19 missed by over 1 eV, and the worst by 3.9 eV. Sorted afterwards, those with a face that is said to be made neutral by a partly filled plane, or with a warning of a field, did no better than predicting no change, and those with a gap of over 6 eV were about 1.2 eV off. The work and the dipole are unchecked. About a fifth of the library was added after this comparison: most of its magnets, ordered alloys and semimetals, every crystal of over 24 atoms, and those with Pr, Nd or a noble gas.", "properties": {"valence offset": {"bar": "missed, with a mean error in a change of 0.92 eV, against a bar of 0.35 and 1.76 for predicting no change", "least_change_taken_as_resolved": "0.95 eV"}, "conduction offset": {"bar": "missed, with a mean error in a change of 0.70 eV, against a bar of 0.35 and 1.42 for predicting no change", "least_change_taken_as_resolved": "0.95 eV"}}}, "known_limit": "Our DFT code often warns that a k-mesh, which is shifted off Γ, lacks the crystal's symmetry. For 107 bulk crystals with that warning, the HSE06 gaps were within 0.1 eV of VASP's. Its effect on the slabs is untested.", "warnings": ["Nothing tests how far the two crystals would react in time, or whether this interface could be grown. Other faces, endings or oxygen contents can give very different values."], "caution": "Some of these results are doubtful; see the notes after them.", "substrate": {"formula": "LiF", "space_group": "Fm-3m", "lattice_lengths_A": [3.966, 3.966, 3.966], "face": "(100)", "cells_in_the_ending": 1, "outer_planes_before_relaxing": "LiF, LiF at 2.0 Å", "on_the_relaxed_bare_face": "each element's outermost atom lies at a depth of 0.0 Å for F and 0.1 Å for Li", "hse06_gap_eV": 11.85, "r2scan_rvv10_gap_without_spin_orbit_coupling_eV": 10.43, "spin_orbit_coupling_included": false, "bare_ionisation_energy_eV": 9.3, "bare_electron_affinity_eV": -2.55}, "film": {"formula": "BaSnO3", "space_group": "Pm-3m", "lattice_lengths_A": [4.123, 4.123, 4.123], "face": "(100)", "cells_in_the_ending": 1, "outer_planes_before_relaxing": "SnO₂, BaO at 2.1 Å", "on_the_relaxed_bare_face": "each element's outermost atom lies at a depth of 0.0 Å for O, 0.1 Å for Sn and 2.1 Å for Ba", "note": "The lattice lengths are the unstrained crystal's, and the bare levels the strained film's.", "hse06_gap_eV": 2.58, "r2scan_rvv10_gap_without_spin_orbit_coupling_eV": 1.63, "spin_orbit_coupling_included": true, "bare_ionisation_energy_eV": 6.77, "bare_electron_affinity_eV": 4.18}, "fit": "1 cell of BaSnO₃(100) on 2 of LiF(100), with [001] along [001], in 15.7 Å² and 61 atoms; the film is strained by −3.8% and −3.8% in the plane and +2.8% along its normal", "values": {"valence_offset_eV": 2.83, "conduction_offset_eV": -6.43, "work_of_separation_J_per_m2": 1.22, "shortest_distance_across_A": 2.15, "interface_dipole_eV": 0.3, "alignment": "straddling (type I), with the lower conduction edge in BaSnO₃ and the higher valence edge in BaSnO₃"}, "standard_errors": {}, "definitions": {"valence_offset_eV": "The film's valence edge less the substrate's.", "conduction_offset_eV": "The film's conduction edge less the substrate's.", "work_of_separation_J_per_m2": "The energy to part the interface into two relaxed slabs, with the film still strained.", "shortest_distance_across_A": "The shortest distance between an atom of the substrate and one of the film.", "interface_dipole_eV": "How far joining raises the film's levels against the substrate's, from where a common vacuum level puts them."}, "search": ["the learned potential PET-MAD, with D3's dispersion, relaxed 32 placings of 2 pairs of endings, and has a work of separation of 1.39 J/m² for this one", "LiF ends, before relaxing and in one cell of its face, in LiF, LiF at 2.0 Å", "BaSnO₃ ends, before relaxing and in one cell of its face, in SnO₂, BaO at 2.1 Å"], "other_endings": ["in the same DFT with BaSnO₃ ending in BaO, SnO₂ at 2.1 Å, which ranks 0.57 J/m² behind: valence offset +3.41 eV, conduction offset −5.85 eV, dipole −1.15 eV and work of separation 0.66 J/m², with a bare ionisation energy of 4.74 eV for BaSnO₃ and O–Li nearest across (its joined cell's furthest atom, of Li, moved 0.64 Å; less sure, for a field in a slab)"], "bonding": "shortest distance across 2.15 Å (O–Li, the film's atom first); contacts within 1.17 times their covalent radii and 0.7 Å of both atoms' shortest: O–Li 12.7 per nm² at 2.15–2.16 Å, Sn–F 6.4 per nm² at 2.19 Å", "structure": {"cell_A": [[2.805, 2.805, 0.0], [-2.805, 2.805, 0.0], [0.0, 0.0, 50.4]], "symbols": "Li F Li F Li F Li F Li F Li F Li F Li F Li F Li F Li F Li F Li F Li F Li F Li F Li F Li F Ba O Sn O O Ba O Sn O O Ba O Sn O O Ba O Sn O O Ba O Sn O O", "substrate_atoms": 36, "positions_from_the_learned_potential_A": [[0.0, 5.61, 6.67], [-1.4, 4.21, 6.59], [-1.4, 4.21, 8.6], [-2.8, 2.8, 8.61], [0.0, 0.0, 10.6], [1.4, 1.4, 10.6], [1.4, 1.4, 12.59], [0.0, 0.0, 12.59], [0.0, 0.0, 14.57], [-1.4, 4.21, 14.57], [1.4, 1.4, 16.55], [0.0, 0.0, 16.55], [2.8, 2.8, 18.54], [1.4, 1.4, 18.54], [1.4, 1.4, 20.47], [-0.0, 0.0, 20.55], [-0.0, 0.0, 22.57], [1.4, 1.41, 22.66], [0.0, 2.8, 6.67], [-1.4, 1.4, 6.59], [-1.4, 1.4, 8.6], [0.0, 2.8, 8.61], [0.0, 2.8, 10.6], [-1.4, 1.4, 10.6], [-1.4, 1.4, 12.59], [0.0, 2.8, 12.59], [0.0, 2.8, 14.57], [-1.4, 1.4, 14.57], [-1.4, 1.4, 16.55], [0.0, 2.8, 16.55], [-0.0, 2.8, 18.54], [-1.4, 1.4, 18.55], [1.4, 4.21, 20.56], [-0.0, 2.81, 20.55], [-0.01, 2.8, 22.58], [-1.4, 1.41, 22.43], [-1.4, 1.41, 43.75], [1.4, 1.41, 43.81], [1.4, 1.41, 41.73], [-0.0, 2.81, 41.71], [-0.0, 0.01, 41.71], [-1.41, 1.41, 39.58], [1.4, 1.41, 39.6], [1.4, 1.41, 37.49], [-0.0, 2.81, 37.49], [-0.0, 0.01, 37.49], [-1.41, 1.41, 35.37], [1.4, 1.41, 35.37], [1.4, 1.41, 33.25], [-0.0, 2.81, 33.25], [-0.0, 0.01, 33.25], [-1.41, 1.41, 31.13], [1.4, 1.41, 31.13], [1.4, 1.41, 29.02], [-0.0, 2.81, 29.01], [-0.0, 0.01, 29.01], [-1.41, 1.41, 26.86], [1.4, 1.41, 26.91], [1.4, 1.41, 24.85], [-0.0, 2.81, 24.74], [-0.0, 0.0, 24.74]], "relaxed_positions_A": [[0.0, 5.61, 6.67], [-1.4, 4.21, 6.59], [-1.4, 4.21, 8.6], [-2.8, 2.8, 8.61], [0.0, 0.0, 10.6], [1.4, 1.4, 10.6], [1.4, 1.4, 12.59], [0.0, 0.0, 12.59], [0.0, 0.0, 14.57], [-1.4, 4.21, 14.57], [1.4, 1.4, 16.55], [0.0, 0.0, 16.55], [2.8, 2.8, 18.54], [1.4, 1.4, 18.54], [1.4, 1.4, 20.48], [-0.0, 0.0, 20.54], [-0.0, 0.0, 22.59], [1.4, 1.4, 22.66], [0.0, 2.8, 6.67], [-1.4, 1.4, 6.59], [-1.4, 1.4, 8.6], [0.0, 2.8, 8.61], [0.0, 2.8, 10.6], [-1.4, 1.4, 10.6], [-1.4, 1.4, 12.59], [0.0, 2.8, 12.59], [0.0, 2.8, 14.57], [-1.4, 1.4, 14.57], [-1.4, 1.4, 16.55], [0.0, 2.8, 16.55], [-0.0, 2.8, 18.54], [-1.4, 1.4, 18.54], [1.4, 4.21, 20.56], [-0.0, 2.81, 20.54], [-0.0, 2.81, 22.59], [-1.4, 1.4, 22.43], [-1.4, 1.41, 43.75], [1.4, 1.4, 43.82], [1.4, 1.41, 41.73], [-0.0, 2.81, 41.71], [-0.0, 0.0, 41.71], [-1.41, 1.41, 39.58], [1.4, 1.41, 39.6], [1.4, 1.41, 37.49], [-0.0, 2.81, 37.49], [-0.0, 0.0, 37.49], [-1.4, 1.41, 35.37], [1.4, 1.41, 35.37], [1.4, 1.41, 33.25], [-0.0, 2.81, 33.25], [-0.0, 0.0, 33.25], [-1.4, 1.41, 31.13], [1.4, 1.41, 31.13], [1.4, 1.41, 29.03], [-0.0, 2.81, 29.01], [-0.0, 0.0, 29.01], [-1.4, 1.41, 26.86], [1.4, 1.41, 26.92], [1.4, 1.41, 24.86], [-0.0, 2.81, 24.74], [-0.0, 0.0, 24.75]], "largest_force_eV_per_A": 0.036}, "notes_on_the_results": {"warnings": ["The slab of BaSnO₃ carries a field, by which its levels are put 0.17 eV higher at the interface than in its middle. The values are less sure for that.", "In the slab of BaSnO₃, the elements' potentials have shifted from the bulk's by amounts that differ by 0.31 eV, and their mean places its edges."]}, "run_times": ["structure search with the learned potential PET-MAD and D3 (61 atoms): 120 s on 16 vCPUs (AMD EPYC).", "r²SCAN+rVV10 potentials and edges of a bulk crystal in our DFT code, 2 runs (2 to 5 atoms): 4 to 8 s each on 16 vCPUs (AMD EPYC).", "HSE06 band edges of a bulk crystal in our DFT code, 2 runs (2 to 5 atoms): 4 to 6 s each on 16 vCPUs (AMD EPYC).", "r²SCAN+rVV10 relaxation of a slab in our DFT code, 5 runs (25 to 61 atoms): 19 to 111 s each on 16 vCPUs (AMD EPYC).", "r²SCAN+rVV10 single point of a slab in our DFT code, 5 runs (25 to 61 atoms): 9 to 68 s each on 16 vCPUs (AMD EPYC)."]}